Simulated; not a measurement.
{"material": "amorphous Si₁₅As₁₄Te₇₁", "family": "chalcogenide glasses", "design": {"Ge": 0, "As": 14, "Sb": 0, "Si": 15, "Ga": 0, "chalcogens": {"Te": 100}}, "nominal_atomic_percent": {"Si": 15, "As": 14, "Te": 71.0}, "method": "One small cell of this glass, which a learned potential quenched from the melt. r²SCAN-D3 in the DFT code relaxed the atoms without spin, in a cell whose volume the potential had set, and HSE06 was run on the result. A gap lies between a cell's highest filled and lowest empty levels at Γ. The gap without tail states leaves about four orbitals per hundred atoms out of each band. The formation energy is from the elements' crystals, with no correction. The quench is many orders of magnitude faster than any real melt's, and the glass has no hydrogen or pores, so a deposited film may be denser or lighter. This composition may crystallise or unmix when it is really melted. In tests r²SCAN-D3 lowered the potential's resting cells by 20 to 75 meV/atom, so the potential's structures are approximate.", "check_against_measurements": "None of these values has been checked against measurements.", "atoms_in_the_cell": {"As": 12, "Si": 12, "Te": 58}, "shows_crystalline_order": false, "formation_energy_ev_per_atom": 0.067, "r2scan_gap_ev": 0.568, "r2scan_gap_without_tail_states_ev": 1.038, "hse06_gap_ev": 0.853, "hse06_gap_without_tail_states_ev": 1.402, "relaxation": {"converged": true, "steps": 11, "energy_change_ev": -2.306, "largest_force_left_ev_per_angstrom": 0.052}, "structure_from_the_learned_potential": {"cubic_cell_side_angstrom": 14.205, "positions_angstrom": {"As": [[3.345, 12.056, 11.736], [13.543, 5.811, 4.586], [3.221, 0.752, 6.556], [12.526, 6.713, 10.572], [6.97, 11.686, 13.199], [3.945, 8.242, 12.131], [3.868, 9.464, 4.408], [8.526, 6.628, 11.107], [5.721, 8.952, 6.001], [10.418, 7.555, 5.57], [5.298, 5.683, 1.292], [6.428, 13.93, 1.918]], "Si": [[0.981, 3.437, 10.077], [9.076, 6.19, 0.667], [3.319, 3.445, 9.782], [10.541, 0.369, 0.67], [0.033, 4.621, 8.241], [13.029, 1.717, 12.851], [12.377, 13.142, 1.088], [6.229, 13.913, 13.713], [11.242, 6.02, 3.865], [3.995, 11.825, 4.87], [9.693, 0.229, 12.678], [5.607, 0.591, 6.301]], "Te": [[1.496, 8.467, 1.07], [3.8, 2.467, 3.434], [3.995, 4.732, 7.742], [9.381, 12.034, 12.067], [12.363, 13.411, 7.338], [13.887, 8.39, 4.254], [6.369, 12.498, 5.537], [11.328, 1.275, 11.027], [11.499, 9.128, 10.99], [7.526, 1.521, 12.578], [13.413, 13.58, 3.377], [7.983, 8.315, 14.033], [7.313, 11.485, 1.638], [4.276, 8.77, 8.218], [8.887, 9.099, 4.071], [11.686, 10.71, 1.125], [12.891, 10.71, 7.464], [10.271, 3.7, 3.958], [11.784, 2.559, 0.679], [1.659, 3.995, 6.395], [12.594, 2.461, 5.104], [4.885, 4.214, 11.607], [10.37, 5.715, 9.377], [1.728, 9.067, 10.932], [5.512, 12.147, 10.19], [9.335, 4.791, 12.796], [4.594, 2.853, 0.826], [8.855, 0.758, 2.47], [3.47, 0.881, 9.286], [6.433, 2.413, 4.751], [6.372, 9.525, 9.983], [0.954, 11.426, 2.832], [10.752, 11.131, 3.756], [13.917, 7.108, 8.355], [0.344, 3.735, 12.484], [5.994, 6.424, 5.247], [0.018, 9.505, 13.113], [7.759, 4.88, 2.36], [14.142, 13.739, 13.534], [5.934, 8.39, 1.671], [0.541, 5.134, 2.293], [3.801, 0.074, 13.182], [6.64, 5.308, 9.698], [0.575, 1.004, 9.497], [12.038, 3.481, 7.641], [9.081, 1.716, 7.3], [8.54, 6.176, 6.857], [3.356, 12.859, 2.643], [2.778, 6.491, 13.754], [6.64, 1.116, 8.545], [1.889, 8.667, 6.018], [10.494, 9.814, 8.498], [11.348, 6.921, 1.515], [3.733, 6.083, 3.408], [2.442, 12.463, 6.731], [0.939, 2.461, 2.611], [4.109, 10.416, 13.676], [9.778, 13.408, 6.3]]}}, "structure_relaxed_by_dft": {"cubic_cell_side_angstrom": 14.205, "positions_angstrom": {"As": [[3.204, 11.976, 11.733], [13.627, 6.024, 4.416], [3.325, 0.554, 6.765], [12.449, 6.97, 10.801], [7.092, 11.662, 13.084], [3.933, 8.358, 12.101], [3.906, 9.275, 4.586], [8.472, 6.515, 10.941], [5.844, 8.713, 6.094], [10.44, 7.674, 5.589], [5.289, 5.6, 1.331], [6.562, 13.766, 1.921]], "Si": [[1.06, 3.349, 10.197], [8.916, 6.316, 0.619], [3.387, 3.49, 9.814], [10.438, 0.504, 0.748], [0.074, 4.435, 8.355], [12.772, 1.892, 12.866], [12.235, 13.207, 1.015], [6.279, 13.862, 13.725], [11.285, 6.196, 3.893], [4.039, 11.64, 5.048], [9.613, 0.377, 12.744], [5.701, 0.331, 6.377]], "Te": [[1.104, 8.145, 0.793], [3.589, 2.713, 3.407], [4.025, 4.643, 7.696], [9.324, 12.291, 11.84], [12.345, 13.545, 7.497], [14.094, 8.589, 4.355], [6.427, 12.197, 5.66], [11.056, 1.593, 11.042], [11.654, 9.517, 10.882], [7.429, 1.606, 12.645], [13.401, 13.386, 3.306], [7.367, 8.057, 13.833], [7.606, 11.413, 1.482], [4.823, 8.178, 8.482], [8.96, 9.229, 4.122], [11.579, 10.754, 0.83], [12.266, 10.849, 7.0], [10.591, 3.76, 4.196], [11.612, 2.746, 0.745], [1.608, 3.964, 6.39], [13.042, 2.697, 5.133], [4.903, 4.34, 11.614], [10.536, 5.962, 9.35], [1.801, 9.108, 10.792], [5.374, 12.173, 10.156], [9.725, 5.096, 12.754], [4.519, 2.674, 0.9], [8.702, 0.964, 2.526], [3.601, 0.859, 9.438], [6.282, 2.234, 4.857], [6.509, 9.7, 10.021], [1.174, 11.606, 2.505], [11.104, 10.94, 3.656], [13.785, 6.91, 8.474], [0.118, 3.874, 12.488], [6.259, 6.23, 5.284], [0.07, 9.745, 12.916], [7.728, 4.789, 2.2], [13.797, 13.791, 13.307], [5.616, 8.271, 1.777], [0.229, 5.138, 2.036], [3.765, 14.116, 13.296], [7.05, 4.627, 9.771], [0.768, 0.877, 9.778], [12.271, 3.04, 7.946], [8.974, 2.015, 7.232], [8.533, 6.361, 6.861], [3.532, 12.962, 2.926], [2.648, 6.484, 13.466], [6.98, 0.653, 8.575], [1.96, 8.602, 6.202], [10.202, 9.961, 8.576], [11.174, 7.033, 1.497], [3.71, 5.76, 3.366], [2.441, 12.264, 6.897], [0.582, 2.45, 2.585], [4.021, 10.473, 13.688], [10.139, 14.136, 5.903]]}}, "run_times": ["a learned potential's quench at 0.5 K/ps in LAMMPS, 4 melts to a run, 4 runs (400 atoms): 4,627 to 6,967 s each on 4 vCPUs (AMD EPYC).", "a learned potential's quench of 6 small cells in LAMMPS (82 atoms): 184 s on 4 vCPUs (AMD EPYC).", "r²SCAN-D3 relaxation, 6 runs (77 to 82 atoms): 227 to 1,144 s each on 16 vCPUs (Intel Xeon).", "r²SCAN-D3 single point, 6 runs (77 to 82 atoms): 11 to 27 s each on 16 vCPUs (AMD EPYC, Intel Xeon).", "HSE06 single point, 6 runs (77 to 82 atoms): 33 to 98 s each on 16 vCPUs (Intel Xeon)."]}